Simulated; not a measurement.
{"formula": "Sc5InGe2", "space_group": "I4/mcm", "property": "plasma frequency and Fermi velocity", "method": {"name": "r²SCAN", "program": "The DFT code and BoltzTraP2 26.3.1", "known_error": "In our tests on 28 metals, its plasma frequencies missed the measured ones by 13% in the median and were mostly too high, most of all in the magnets Fe and FeSn, at 1.7 and 2.6 times the measured."}, "notes": ["BoltzTraP2 interpolated the bands from 1183 irreducible k-points. The sums over the Fermi surface are at 300 K, without spin–orbit coupling. The plasma frequency is Drude's, unscreened. All electrons are taken to have one mean free path λ, which isn't calculated. Correlations that make electrons heavier are left out."], "values": {"plasma_frequency_eV": 1.53, "rms_fermi_velocity_1e5_m_per_s": 2.04, "resistivity_times_mean_free_path_1e-16_ohm_m2": 49.1, "lowest_plasma_frequency_eV": 1.45, "highest_plasma_frequency_eV": 1.57, "resistivity_times_mean_free_path_along_best_axis_1e-16_ohm_m2": 48.6, "resistivity_times_mean_free_path_along_worst_axis_1e-16_ohm_m2": 50.1}, "structure": {"cell": {"a": 7.34, "c": 12.795}, "sites": [["Sc", "4c", 0, 0, 0], ["Sc", "16l", 0.1573, 0.6573, 0.1415], ["In", "4a", 0, 0, 0.25], ["Ge", "8h", 0.3544, 0.8544, 0]], "relaxed_in": "r²SCAN", "starting_structure": "a guess, made by putting other elements into a known structure and scaling its cell"}, "ground_state": {"method": "r²SCAN", "program": "dft", "energy_above_hull_meV_per_atom": 43, "magnetic_order": "none"}, "notes_on_the_results": {"notes": ["The plasma frequency is 1.57 eV in the ab plane and 1.45 along c, with a root mean square of 1.53. On their own k-mesh, these sums have 0.47 states per eV and atom at the Fermi level.", "The resistivity times λ is 48.6 × 10⁻¹⁶ Ω m² in the ab plane and 50.1 along c, with a harmonic mean of 49.1."]}, "run_times": {"this_property": ["r²SCAN single point with band energies, 9 runs (16 atoms, 147 k-points): from 9 s (bands at 30 k-points) to 1.7 min (bands at 1,183 k-points) on 16 vCPUs, summing to 6.9 min.", "BoltzTraP2, band interpolation and Boltzmann transport, 5 runs (16 atoms, 9 bands): from 3 s (30 irreducible k-points) to 14 s (1,183 irreducible k-points) on 4 vCPUs (Intel Xeon), summing to 28 s.", "Together these used 1.9 vCPU-hours."]}}